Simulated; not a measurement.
{"property": "how strain changes a point defect's energies", "host": "silicon", "formula": "Si", "defect": "Au on a site of Si paired with a vacancy of Si", "symbol": "Au_Si–v_Si", "method": "Plane-wave PAW DFT, in a supercell of 256 sites with one k-point away from Γ, Gaussian smearing of 0.01 eV and no symmetry, at 0 K and without vibrations, dispersion or spin–orbit coupling. Each charge starts from its own lowest site, structure and spin, which a search of many sites, rebonded shapes and random moves had found in r²SCAN and HSE06, without strain and with an older build. HSE06 relaxed the atoms to 0.005 eV/Å without strain, and to 0.01 at each strain of the series. DD-r²SCAN and r²SCAN each moved the atoms again, without strain. Each method has its own lattice and elastic constants, and its cutoff's middle is 390 eV in HSE06, 450 eV in DD-r²SCAN and 450 eV in r²SCAN. DD-r²SCAN is a dielectric-dependent global hybrid on r²SCAN, whose 8.5% of exact exchange is the inverse of r²SCAN's optical permittivity. G₀W₀ gives only the slope of the host's gap, on r²SCAN's orbitals and lattice and among 6×6×6 k-points, and warned that its gap or screening isn't converged. Each relaxed cell was searched for lower electronic states. A strained one starts from the unstrained structure and magnetic order, so another form may come lower under strain. Dipoles come from the stress less the perfect supercell's, averaged over the defect's own symmetry. Charged formation energies have Kumagai and Oba's correction, with r²SCAN's static permittivity and its slope in the strain. Their dipoles take the band edge's own slope, in place of the program's estimated offset.", "known_error": "Against measurements, and as a share of their mean size, HSE06 missed the volumes of 12 dopants in Si, Ge, GaAs and diamond by 20% on average, the pressure shifts of 16 levels in Si, Ge, GaAs and InP by 19%, and the traceless dipoles of 6 defects in Si and diamond by 26%, with every clear sign right. Most of those levels' shifts are largely the band's own. No other host was checked, and so no oxide or nitride.", "definitions": "Strain and stress are positive in tension. The conventional cell's a lies along x and its b in the plane of x and y, and tensors are listed as xx, yy, zz, yz, xz and xy. The elastic dipole is minus the formation energy's slope in the strain, with the atoms' chemical potentials fixed. The relaxation volume is that energy's slope in the pressure, where 1 Å³ is 6.24 meV/GPa. It's the crystal's change of volume at a fixed number of sites. An atom's listed neighbours are only its nearest, and may leave out bonds that are over about a tenth longer. So these volumes and the series leave out the new site that a vacancy's atom may take elsewhere, which its formation volume and enthalpy would include. A charged defect's values depend on where its electrons go, and have the Fermi level tied to the valence band's top unless they name the conduction band. Where a strain splits either edge, dipoles and slopes take its mean, while the series takes the highest valence state and the lowest conduction one. Under biaxial strain the crystal is a film on the named plane with a free face, and under uniaxial stress a bar along the named direction with free sides, both by linear elasticity. Slopes are for the printed orientation under each equivalent plane or direction. The series takes at each sign the one that lowers the energy most, as if the defect could turn.", "notes": [], "host_crystal": {"space_group": "Fd-3m", "a_b_c_Å": {"HSE06": [5.439, 5.439, 5.439], "DD-r²SCAN": [5.438, 5.438, 5.438], "r²SCAN": [5.444, 5.444, 5.444]}, "volume_per_atom_Å3": {"HSE06": 20.11, "DD-r²SCAN": 20.1, "r²SCAN": 20.17}, "bulk_modulus_GPa": {"HSE06": 98, "DD-r²SCAN": 99, "r²SCAN": 97}, "elastic_constants_in_HSE06_GPa": {"C11": 169, "C12": 63, "C44": 81}, "band_gap_eV": {"HSE06": 1.14, "DD-r²SCAN": 1.13, "r²SCAN": 0.77}, "gap_under_pressure_meV_per_GPa": {"HSE06": -17.8, "DD-r²SCAN": -17.0, "r²SCAN": -17.7, "G₀W₀": -15.4}, "dipole_to_add_per_unit_charge_for_the_conduction_band_in_HSE06_eV": [-1.7, -1.7, -1.7, 0.0, 0.0, 0.0]}, "states": [{"charge": -1, "net_spin_μB": 0, "structure_in_HSE06": {"point_group_within_0.04_Å": "-3m", "in_words": "One Au lies between the sites, with 6 Si at 2.65 Å. A site of Si, which in the perfect crystal has 4 neighbours at a mean 2.35 Å, is empty, with 3 Si at 2.10 Å from its middle. A second has the same distances. The host's other largest moves are Si by 0.32 Å, Si by 0.32 Å, Si by 0.32 Å and Si by 0.32 Å.", "nearest_atoms_Å": ["Au 0.00 0.00 0.00", "Si -1.81 1.81 0.67", "Si -1.81 -0.67 -1.81", "Si -0.67 -1.81 1.81", "Si 1.81 -1.81 -0.67", "Si 0.67 1.81 -1.81", "Si 1.81 0.67 1.81"]}, "Bader_charges_and_volumes_in_HSE06": "Au -0.83 e and 25.5 Å³", "elastic_dipole_eV": {"HSE06": [-20.1, -20.1, -20.1, 6.0, -6.0, 6.0], "DD-r²SCAN": [-19.8, -19.8, -19.8, 6.1, -6.1, 6.1], "r²SCAN": [-19.2, -19.2, -19.2, 5.9, -5.9, 5.9]}, "relaxation_volume_Å3": {"HSE06": -32.9, "DD-r²SCAN": -32.1, "r²SCAN": -31.8}, "relaxation_volume_with_the_Fermi_level_at_the_conduction_band_Å3": {"HSE06": -30.1, "DD-r²SCAN": -29.4, "r²SCAN": -29.0}, "slopes_of_the_formation_energy": {"meV_per_%_of_biaxial_strain": {"(0 0 1), (0 1 0), (1 0 0)": {"HSE06": 253, "DD-r²SCAN": 251, "r²SCAN": 243}}, "meV_per_%_of_strain_under_uniaxial_stress": {"[1 1 0], [1 0 -1], [0 1 1]": {"HSE06": 54, "DD-r²SCAN": 53, "r²SCAN": 51}, "[1 -1 0], [1 0 1], [0 1 -1]": {"HSE06": 182, "DD-r²SCAN": 182, "r²SCAN": 177}}}}], "agreement_of_the_methods": "Each of the defect's volumes and slopes has 3 methods. Of the 5 that aren't close to zero, they agree on every sign, and their range is a median 4% of the largest size.", "series_in_HSE06": {"hydrostatic_pressure": {"volume_change_%": [-1.5, 0.0, 1.5], "pressure_GPa": [1.52, 0.0, -1.42], "band_gap_eV": [1.109, 1.136, 1.162], "charge_-1": {"change_in_formation_energy_meV": [-313, 0, 292], "mean_distance_from_Au_to_its_6_nearest_Si_Å": [2.628, 2.649, 2.671], "mean_distance_from_an_empty_site_of_Si_to_its_neighbours_less_any_that_has_left_its_site_Å": [2.077, 2.096, 2.117]}}, "biaxial_strain_on_(0 0 1)_unless_another_is_named": {"strain_%": [-2.0, -1.0, 0.0, 1.0, 2.0], "stress_GPa": [-3.92, -1.9, 0.0, 1.8, 3.49], "volume_change_per_unit_strain": 1.26, "band_gap_eV": [0.89, 1.015, 1.136, 0.965, 0.799], "rise_of_the_valence_top_beyond_its_mean_slope_meV": [97, 46, 0, 86, 169], "what_spin–orbit_coupling_would_add_to_that_rise_meV": [0, 0, 0, -14, -16], "charge_-1": {"change_in_formation_energy_meV": [-654, -312, 0, 156, 288], "mean_distance_from_Au_to_its_6_nearest_Si_Å": [2.614, 2.631, 2.649, 2.668, 2.688], "mean_distance_from_an_empty_site_of_Si_to_its_neighbours_less_any_that_has_left_its_site_Å": [2.064, 2.08, 2.096, 2.114, 2.131]}}, "uniaxial_stress_along_[1 1 0]_unless_another_is_named": {"strain_%": [-1.0, 0.0, 1.0], "stress_GPa": [-1.76, 0.0, 1.7], "volume_change_per_unit_strain": 0.59, "band_gap_eV": [1.027, 1.136, 1.048], "rise_of_the_valence_top_beyond_its_mean_slope_meV": [74, 0, 40], "what_spin–orbit_coupling_would_add_to_that_rise_meV": [-13, 0, -5], "charge_-1": {"direction": ["[1 -1 0]", null, "[1 1 0]"], "change_in_formation_energy_meV": [-260, 0, 10], "mean_distance_from_Au_to_its_6_nearest_Si_Å": [2.64, 2.649, 2.657], "mean_distance_from_an_empty_site_of_Si_to_its_neighbours_less_any_that_has_left_its_site_Å": [2.093, 2.096, 2.109]}}}, "run_times": ["HSE06 relaxation and search for lower states of the perfect supercell, in the DFT code (256 atoms): 30 s on one H200.", "HSE06 relaxation and search for lower states, in the DFT code (255 atoms): 41 s on one H100.", "HSE06 relaxations and searches for lower states under strain of the perfect supercell, in the DFT code, 2 runs (256 atoms): 59 to 105 s each on one H100.", "HSE06 relaxations and searches for lower states under strain of the perfect supercell, in the DFT code, 2 runs (256 atoms): 61 to 65 s each on one H200.", "HSE06 relaxations and searches for lower states under strain, in the DFT code (255 atoms): 266 s on one H100.", "DD-r²SCAN relaxation and search for lower states of the perfect supercell, in the DFT code (256 atoms): 47 s on one H200.", "DD-r²SCAN relaxation and search for lower states, in the DFT code (255 atoms): 53 s on one H100.", "r²SCAN relaxation and search for lower states of the perfect supercell, in the DFT code (256 atoms): 158 s on 16 vCPUs (AMD EPYC).", "r²SCAN relaxation and search for lower states, in the DFT code (255 atoms): 501 s on 16 vCPUs (AMD EPYC 9755)."]}